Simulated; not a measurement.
{"subject": "Diffusion of Hf along the coincidence interface of Ir(111) with Ti-terminated TiN(111)", "series": ["Solutes and the host's own atoms diffusing along the coincidence interface of Ir(111) with Ti-terminated TiN(111), in which the moving element changes", "Diffusion of Hf along interfaces of Ir (fcc), in which the liner or cap changes"], "method": "Plane-wave PAW r²SCAN, at a cutoff of 570 eV, with no spin–orbit coupling, zero-point energy, tunnelling or entropy. The periodic cell has 187 sites and one defect, 10.9 Å from its images. Its size is fixed, as are the atoms at its second interface, 13.4 Å away through the Ir and 9.4 Å on the other side. The perfect crystal's cell has 108 sites, and meshes that are about as dense. A learned potential proposed the defect's forms and the hops between them, some of several atoms at once, from 4.5 Å into the Ir, where heights are negative, to 1.0 Å beyond the interface. The guest wasn't tried on the sites of the TiN or inside that, where it may lie lower. An optimiser of ours then relaxed on r²SCAN's forces the forms that might be lowest, and the forms and saddles of the lowest routes, aiming at 0.03 eV/Å, on 4 k-points and with a Gaussian smearing of 0.25 eV. Those runs had no spin. It passed by those of the host's hops that the potential, corrected by the case's DFT results, put about 0.3 eV or more under their route's top. Hops in which atoms pass from site to site in a ring round the cell were left out. Each relaxed hop was traced from end to end, in steps that move no atom by more than about 1 Å, so a short one may have no points but its ends and its top. No frequencies were calculated. Each energy is a single point on 25 k-points, with a search for lower electronic states, extrapolated from a smearing of 0.15 eV. There the program solves a few k-points and interpolates to the rest, and the search's trials take a coarser mesh. The other methods are such single points on r²SCAN's deciding structures, on 25 k-points, scaled to their own volume of Ir: PBEsol (480 eV, lengths × 0.9959) and RPBE (480 eV, lengths × 1.011). Lengths, charges and moments are r²SCAN's. A route is a chain of hops that carries Hf on without end, at least partly along the named direction, and its migration barrier is its highest point over that defect's lowest form. A guest and its vacancy or extra atom travel together, within about half the cell's width, so routes on which they part are left out. Each activation energy counts from the lowest state in its own cell, so where the interface binds the mover it can have a higher one than the crystal and still carry more. An activation energy adds the cost of forming that defect from the lowest state of Hf in the same cell, with the host's atoms taken from or given to the perfect crystal.", "known_errors": "In random cases without a gap, a second search, twice as hard and on another potential, changed the easiest direction's value by 0.03 eV on average (2% of the mean value), and by over 0.1 eV in 4 of 32, and the other direction's by 0.02 eV on average (1% of the mean value), and by over 0.1 eV in 3 of 32. In tests, mostly of metals' grain boundaries, a new search in a cell of about twice the area changed the easiest direction's value by 0.15 eV on average (8% of the mean value), and by over 0.1 eV in 7 of 12, and the other direction's by 0.13 eV on average (6% of the mean value), and by over 0.1 eV in 3 of 11. One ordered boundary or interface at 0 K isn't a real one, which is more disordered and has many routes.", "lab_check": "This sort missed its lab check, of activation energies along wires' interfaces. Differences between liners or caps were off by 0.39 eV, or 128% of their measured size. Real liners and caps are often amorphous, and ours are crystals.", "clean_interface": {"method": "r²SCAN", "surface_cells_of_wire_and_partner": [16, 13], "angle_between_their_shortest_lattice_vectors_deg": 13.9, "wire_strain_percent": 0, "partner_principal_strains_percent": [0.8, 0.8], "wire_thickness_A": 13.4, "partner_thickness_A": 9.4, "wire_atoms_in_a_full_layer": 16, "wire_atoms_added_at_the_interface": 0, "wires_outer_layers": [{"atoms": 16, "spacing_from_the_partners_first_layer_A": 2.2}], "pairs_across_the_interface": {"Ir-N": {"shortest_A": 3.36}, "Ir-Ti": {"shortest_A": 2.41, "within_3.61_A": {"pairs_per_nm2": 46.9, "mean_A": 2.88}}}, "work_of_separation_J_m2": 5.85, "work_of_parting_one_layer_within_the_wire_J_m2": 3.65, "found_by": "learned potentials' searches over translations and the number of the wire's atoms, with the lowest forms relaxed in r²SCAN. The orientation and termination were chosen, and the interface was kept sharp."}, "doubts": ["Some of these results are doubtful; see the notes after them."], "in_the_perfect_crystal": [{"defect": "Hf on a site", "searched": {"PET-MAD": {"starts": 5, "forms": 1}, "r²SCAN": {"forms": 1}}, "forms": [{"form": "A", "Hf": {"neighbours_A": {"Ir": [2.74, 2.74, 2.74, 2.74, 2.74, 2.74, 2.74, 2.74, 2.74, 2.74, 2.74, 2.74]}, "next_atom_beyond_those_A": 3.84, "Voronoi_volume_A3": 14.6, "from_the_nearest_Ir_site_A": 0.0, "Bader_charge_e": 1.85}, "over_the_lowest_form_eV": {"r²SCAN": 0.0}}], "lowest_form_over_the_lowest_state_of_Hf_here_eV": {"r²SCAN": 0.0, "PBEsol": 0.0, "RPBE": 0.0}}, {"defect": "Hf in place of Ir, with one Ir vacancy", "searched": {"PET-MAD": {"starts": 20, "forms": 7, "paths": 13}, "r²SCAN": {"forms": 5, "paths": 2, "further_tops_looked_at": 1}}, "forms": [{"form": "A", "Hf": {"neighbours_A": {"Ir": [2.73, 2.73, 2.73, 2.73, 2.74, 2.75, 2.76, 2.76, 2.76, 2.76, 2.76, 2.81]}, "next_atom_beyond_those_A": 3.8, "Voronoi_volume_A3": 14.7, "from_the_nearest_Ir_site_A": 0.05, "Bader_charge_e": 1.87}, "emptiest_Ir_site_before_it_was_emptied": {"neighbours_A": {"Ir": [2.72, 2.72, 2.72, 2.72, 2.72, 2.72, 2.72, 2.72, 2.72, 2.72, 2.72, 2.72]}, "next_atom_beyond_those_A": 3.84, "Voronoi_volume_A3": 14.2}, "nearest_atom_to_that_site_now_A": 2.62, "Hf_to_that_A": 5.39, "over_the_lowest_form_eV": {"r²SCAN": 0.0}}, {"form": "B", "Hf": {"neighbours_A": {"Ir": [2.69, 2.69, 2.69, 2.69, 2.73, 2.74, 2.8, 2.8, 2.8, 2.8, 2.85]}, "next_atom_beyond_those_A": 3.69, "Voronoi_volume_A3": 16.1, "from_the_nearest_Ir_site_A": 0.15, "Bader_charge_e": 1.88}, "emptiest_Ir_site_before_it_was_emptied": {"neighbours_A": {"Ir": [2.72, 2.72, 2.72, 2.72, 2.72, 2.72, 2.72, 2.72, 2.72, 2.72, 2.72, 2.72]}, "next_atom_beyond_those_A": 3.84, "Voronoi_volume_A3": 14.2}, "nearest_atom_to_that_site_now_A": 2.57, "Hf_to_that_A": 2.57, "over_the_lowest_form_eV": {"r²SCAN": 0.14}}, {"form": "C", "Hf": {"neighbours_A": {"Ir": [2.74, 2.74, 2.74, 2.74, 2.74, 2.74, 2.74, 2.74, 2.75, 2.75, 2.76, 2.76]}, "next_atom_beyond_those_A": 3.83, "Voronoi_volume_A3": 14.6, "from_the_nearest_Ir_site_A": 0.01, "Bader_charge_e": 1.85}, "emptiest_Ir_site_before_it_was_emptied": {"neighbours_A": {"Ir": [2.72, 2.72, 2.72, 2.72, 2.72, 2.72, 2.72, 2.72, 2.72, 2.72, 2.72, 2.72]}, "next_atom_beyond_those_A": 3.84, "Voronoi_volume_A3": 14.2}, "nearest_atom_to_that_site_now_A": 2.67, "Hf_to_that_A": 4.7, "over_the_lowest_form_eV": {"r²SCAN": 0.26}}], "lowest_form_over_the_lowest_state_of_Hf_here_eV": {"r²SCAN": 1.5, "PBEsol": 1.75, "RPBE": 1.42}, "main_hops": [{"hop": 1, "between_forms": ["B", "B"], "atoms_that_move_A": [["Hf", 2.42]], "Hf_at_the_top": {"neighbours_A": {"Ir": [2.52, 2.52, 2.52, 2.53, 2.98, 2.98, 2.98, 2.99]}, "next_atom_beyond_those_A": 3.57, "Voronoi_volume_A3": 18.3, "Bader_charge_e": 1.9}, "top_over_its_two_ends_eV": {"r²SCAN": [1.69, 1.69]}, "top_over_the_lowest_form_eV": {"r²SCAN": 1.83}}, {"hop": 2, "between_forms": ["B", "C"], "atoms_that_move_A": [["Ir", 2.63]], "Ir_at_the_top": {"neighbours_A": {"Ir": [2.48, 2.49, 2.49, 2.51, 2.84, 2.93, 2.93, 2.99]}, "next_atom_beyond_those_A": 3.46, "Voronoi_volume_A3": 17.8, "Bader_charge_e": 0.04}, "top_over_its_two_ends_eV": {"r²SCAN": [2.55, 2.42]}, "top_over_the_lowest_form_eV": {"r²SCAN": 2.68}}], "lowest_route_in_any_direction": {"hops_in_a_repeat": 7, "repeat_A": 2.72, "highest_hop": 2, "migration_barrier_eV": {"r²SCAN": 2.68, "PBEsol": 2.78, "RPBE": 2.49}}}, {"defect": "Hf as an interstitial, or on a site beside an interstitial Ir atom", "not_calculated": "The learned potential put this defect's forms, and any routes that it found, over 1 eV above another's."}], "at_the_interface": [{"defect": "Hf on a site", "searched": {"PET-MAD": {"starts": 28, "forms": 12}, "r²SCAN": {"forms": 3}}, "forms": [{"form": "A", "Hf": {"height_A": -3.27, "neighbours_A": {"Ir": [2.73, 2.73, 2.73, 2.73, 2.74, 2.76, 2.76, 2.77, 2.79, 2.8, 2.8, 2.8]}, "next_atom_beyond_those_A": 3.76, "Voronoi_volume_A3": 14.9, "from_the_nearest_Ir_site_A": 0.09, "Bader_charge_e": 1.85}, "over_the_lowest_form_eV": {"r²SCAN": 0.0}}, {"form": "B", "Hf": {"height_A": -3.25, "neighbours_A": {"Ir": [2.73, 2.73, 2.74, 2.74, 2.75, 2.77, 2.78, 2.79, 2.79, 2.8, 2.8, 2.82]}, "next_atom_beyond_those_A": 3.72, "Voronoi_volume_A3": 15.0, "from_the_nearest_Ir_site_A": 0.1, "Bader_charge_e": 1.86}, "over_the_lowest_form_eV": {"r²SCAN": 0.0}}, {"form": "C", "Hf": {"height_A": -3.26, "neighbours_A": {"Ir": [2.72, 2.74, 2.74, 2.75, 2.77, 2.77, 2.78, 2.78, 2.79, 2.8, 2.81, 2.82]}, "next_atom_beyond_those_A": 3.77, "Voronoi_volume_A3": 15.1, "from_the_nearest_Ir_site_A": 0.09, "Bader_charge_e": 1.86}, "over_the_lowest_form_eV": {"r²SCAN": 0.03}}], "lowest_form_over_the_lowest_state_of_Hf_here_eV": {"r²SCAN": 0.0, "PBEsol": 0.0, "RPBE": 0.0}}, {"defect": "Hf in place of Ir, with one Ir vacancy", "searched": {"PET-MAD": {"starts": 292, "forms": 281, "paths": 708}, "r²SCAN": {"forms": 30, "paths": 19, "further_tops_looked_at": 16}}, "forms": [{"form": "A", "Hf": {"height_A": -3.26, "neighbours_A": {"Ir": [2.72, 2.74, 2.76, 2.76, 2.77, 2.77, 2.78, 2.78, 2.79, 2.79, 2.8, 2.82]}, "next_atom_beyond_those_A": 3.72, "Voronoi_volume_A3": 15.1, "from_the_nearest_Ir_site_A": 0.09, "Bader_charge_e": 1.88}, "emptiest_Ir_site_before_it_was_emptied": {"height_A": -3.42, "neighbours_A": {"Ir": [2.68, 2.68, 2.68, 2.69, 2.69, 2.69, 2.72, 2.72, 2.72, 2.74, 2.74, 2.74]}, "next_atom_beyond_those_A": 3.82, "Voronoi_volume_A3": 14.0}, "nearest_atom_to_that_site_now_A": 2.54, "Hf_to_that_A": 5.41, "over_the_lowest_form_eV": {"r²SCAN": 0.0}}, {"form": "B", "Hf": {"height_A": -3.26, "neighbours_A": {"Ir": [2.72, 2.73, 2.73, 2.74, 2.78, 2.79, 2.81, 2.84, 2.85, 2.85, 2.86]}, "next_atom_beyond_those_A": 3.69, "Voronoi_volume_A3": 16.8, "from_the_nearest_Ir_site_A": 0.19, "Bader_charge_e": 1.88}, "emptiest_Ir_site_before_it_was_emptied": {"height_A": -3.36, "neighbours_A": {"Ir": [2.69, 2.7, 2.7, 2.7, 2.7, 2.72, 2.72, 2.73, 2.74, 2.75, 2.79, 2.8]}, "next_atom_beyond_those_A": 3.83, "Voronoi_volume_A3": 14.3}, "nearest_atom_to_that_site_now_A": 2.53, "Hf_to_that_A": 2.53, "over_the_lowest_form_eV": {"r²SCAN": 0.51}}, {"form": "C", "Hf": {"height_A": -3.31, "neighbours_A": {"Ir": [2.7, 2.72, 2.73, 2.74, 2.74, 2.76, 2.79, 2.8, 2.81, 2.84, 2.86]}, "next_atom_beyond_those_A": 3.46, "Voronoi_volume_A3": 16.3, "from_the_nearest_Ir_site_A": 0.19, "Bader_charge_e": 1.87}, "emptiest_Ir_site_before_it_was_emptied": {"height_A": -3.39, "neighbours_A": {"Ir": [2.67, 2.68, 2.69, 2.7, 2.71, 2.71, 2.72, 2.74, 2.74, 2.74, 2.78, 2.8]}, "next_atom_beyond_those_A": 3.8, "Voronoi_volume_A3": 14.3}, "nearest_atom_to_that_site_now_A": 2.46, "Hf_to_that_A": 2.56, "over_the_lowest_form_eV": {"r²SCAN": 0.54}}, {"form": "D", "Hf": {"height_A": -3.25, "neighbours_A": {"Ir": [2.72, 2.73, 2.74, 2.75, 2.76, 2.76, 2.78, 2.79, 2.79, 2.79, 2.8, 2.82]}, "next_atom_beyond_those_A": 3.72, "Voronoi_volume_A3": 15.0, "from_the_nearest_Ir_site_A": 0.1, "Bader_charge_e": 1.86}, "emptiest_Ir_site_before_it_was_emptied": {"height_A": -3.38, "neighbours_A": {"Ir": [2.69, 2.7, 2.7, 2.71, 2.71, 2.72, 2.72, 2.72, 2.74, 2.75, 2.75, 2.76]}, "next_atom_beyond_those_A": 3.77, "Voronoi_volume_A3": 14.3}, "nearest_atom_to_that_site_now_A": 2.55, "Hf_to_that_A": 4.65, "over_the_lowest_form_eV": {"r²SCAN": 0.62}}, {"form": "E", "Hf": {"height_A": -3.33, "neighbours_A": {"Ir": [2.68, 2.7, 2.72, 2.72, 2.75, 2.75, 2.8, 2.8, 2.83, 2.84, 2.86]}, "next_atom_beyond_those_A": 3.56, "Voronoi_volume_A3": 16.2, "from_the_nearest_Ir_site_A": 0.15, "Bader_charge_e": 1.87}, "emptiest_Ir_site_before_it_was_emptied": {"height_A": -3.38, "neighbours_A": {"Ir": [2.69, 2.7, 2.7, 2.71, 2.71, 2.72, 2.72, 2.72, 2.74, 2.75, 2.75, 2.76]}, "next_atom_beyond_those_A": 3.77, "Voronoi_volume_A3": 14.3}, "nearest_atom_to_that_site_now_A": 2.44, "Hf_to_that_A": 2.61, "over_the_lowest_form_eV": {"r²SCAN": 0.69}}], "lowest_form_over_the_lowest_state_of_Hf_here_eV": {"r²SCAN": 0.89, "PBEsol": 1.21, "RPBE": 0.87}, "main_hops": [{"hop": 1, "between_forms": ["C", "E"], "atoms_that_move_A": [["Hf", 2.43]], "Hf_at_the_top": {"height_A": -3.36, "neighbours_A": {"Ir": [2.52, 2.54, 2.58, 2.59, 2.84, 2.89, 2.94, 2.94]}, "next_atom_beyond_those_A": 3.53, "Voronoi_volume_A3": 18.1, "Bader_charge_e": 1.88}, "top_over_its_two_ends_eV": {"r²SCAN": [1.56, 1.41]}, "top_over_the_lowest_form_eV": {"r²SCAN": 2.1}}, {"hop": 2, "between_forms": ["one that isn't listed", "one that isn't listed"], "atoms_that_move_A": [["Ir", 2.64]], "Ir_at_the_top": {"height_A": -0.84, "neighbours_A": {"Ti": [2.42, 2.63, 2.69], "Ir": [2.56, 2.61, 2.67]}, "next_atom_beyond_those_A": 3.01, "Voronoi_volume_A3": 17.9, "Bader_charge_e": -0.9}, "top_over_the_lowest_form_eV": {"r²SCAN": 2.64}}, {"hop": 3, "between_forms": ["one that isn't listed", "one that isn't listed"], "atoms_that_move_A": [["Ir", 2.77]], "Ir_at_the_top": {"height_A": -2.3, "neighbours_A": {"Ir": [2.53, 2.53, 2.54, 2.56, 2.73, 2.79, 3.15], "Hf": [2.87]}, "next_atom_beyond_those_A": 3.32, "Voronoi_volume_A3": 17.7, "Bader_charge_e": -0.17}, "top_over_the_lowest_form_eV": {"r²SCAN": 2.64}}, {"hop": 4, "between_forms": ["one that isn't listed", "one that isn't listed"], "atoms_that_move_A": [["Ir", 2.57]], "Ir_at_the_top": {"height_A": -3.33, "neighbours_A": {"Ir": [2.49, 2.5, 2.54, 2.58, 2.7, 2.85, 2.9, 2.92]}, "next_atom_beyond_those_A": 3.47, "Voronoi_volume_A3": 17.7, "Bader_charge_e": 0.03}, "top_over_the_lowest_form_eV": {"r²SCAN": 2.65}}, {"hop": 5, "between_forms": ["B", "D"], "atoms_that_move_A": [["Ir", 2.65]], "Ir_at_the_top": {"height_A": -3.3, "neighbours_A": {"Ir": [2.5, 2.5, 2.54, 2.58, 2.69, 2.96, 3.01, 3.04]}, "next_atom_beyond_those_A": 3.41, "Voronoi_volume_A3": 17.9, "Bader_charge_e": -0.01}, "top_over_its_two_ends_eV": {"r²SCAN": [2.21, 2.09]}, "top_over_the_lowest_form_eV": {"r²SCAN": 2.72}}], "lowest_route_along_[-101]": {"hops_in_a_repeat": 37, "repeat_A": {"[-101]": 5.44, "[1-21]": 9.42}, "highest_hop": 5, "migration_barrier_eV": {"r²SCAN": 2.72, "PBEsol": 2.78, "RPBE": 2.5}}, "lowest_route_along_[1-21]": {"hops_in_a_repeat": 37, "repeat_A": {"[-101]": 5.44, "[1-21]": 9.42}, "highest_hop": 5, "migration_barrier_eV": {"r²SCAN": 2.72, "PBEsol": 2.78, "RPBE": 2.5}}}, {"defect": "Hf as an interstitial, or on a site beside an interstitial Ir atom", "not_calculated": "The learned potential put this defect's forms, and any routes that it found, over 1 eV above another's."}], "result": {"in the perfect crystal": {"carried_in_r²SCAN_by": "Hf in place of Ir, with one Ir vacancy", "activation_energy_eV": {"r²SCAN": 4.18, "PBEsol": 4.53, "RPBE": 3.91}}, "along [-101]": {"carried_in_r²SCAN_by": "Hf in place of Ir, with one Ir vacancy", "activation_energy_eV": {"r²SCAN": 3.61, "PBEsol": 3.98, "RPBE": 3.38}}, "along [1-21]": {"carried_in_r²SCAN_by": "Hf in place of Ir, with one Ir vacancy", "activation_energy_eV": {"r²SCAN": 3.61, "PBEsol": 3.98, "RPBE": 3.38}}, "segregation_energy_eV_negative_if_bound": {"r²SCAN": 0.05, "PBEsol": -0.01, "RPBE": 0.02}, "easiest_top_over_the_lowest_state_in_the_perfect_crystal_eV": {"r²SCAN": 3.66, "PBEsol": 3.98, "RPBE": 3.4}, "easiest_direction_less_the_perfect_crystal_eV": {"r²SCAN": -0.57, "PBEsol": -0.55, "RPBE": -0.53}, "agreement": "The methods agree on the sign. In r²SCAN, PBEsol and RPBE the activation energy is lower along the interface. They span 0.04 eV, or 7% of the largest.", "with_the_segregation_energy_counted": {"about": "That difference plus the segregation energy is the change in the activation energy of the flux of Hf, while it's dilute and in equilibrium with the perfect crystal. A strongly bound one soon fills its sites, and then gains less.", "easiest_direction_less_the_perfect_crystal_eV": {"r²SCAN": -0.52, "PBEsol": -0.55, "RPBE": -0.51}, "agreement": "The methods agree on the sign. In r²SCAN, PBEsol and RPBE that flux has a lower activation energy along the interface. They span 0.04 eV, or 7% of the largest."}, "log10_rates": {"about": "The common logarithm of (kT/h) exp(−E/kT), per second, with that activation energy as E. The prefactor is assumed, and entropies and correlation are left out, so it may be off by a few powers of ten.", "at_100_C": {"easiest direction": {"r²SCAN": -35.9, "PBEsol": -40.9, "RPBE": -32.8, "spread": 8.1}, "perfect crystal": {"r²SCAN": -43.6, "PBEsol": -48.3, "RPBE": -39.9, "spread": 8.4}}, "at_400_C": {"easiest direction": {"r²SCAN": -13.9, "PBEsol": -16.7, "RPBE": -12.2, "spread": 4.5}, "perfect crystal": {"r²SCAN": -18.1, "PBEsol": -20.8, "RPBE": -16.1, "spread": 4.7}}}}, "structures": {"of": "Hf in place of Ir, with one Ir vacancy, at the interface, relaxed in r²SCAN", "cell_A": [[10.8748, 0.0, 0.0], [-5.4374, 9.4178, 0.0], [5.4374, -3.1393, 22.7769]], "interface_at_z_A": 11.39, "symbols": "N N N N N N N N N N N N N Ti Ti Ti Ti Ti Ti Ti Ti Ti Ti Ti Ti Ti Ir Ir Ir Ir Ir Ir Ir Ir Ir Ir Ir Ir Ir Ir Ir Ir Ti Ti Ti Ti Ti Ti Ti Ti Ti Ti Ti Ti Ti N N N N N N N N N N N N N Ti Ti Ti Ti Ti Ti Ti Ti Ti Ti Ti Ti Ti N N N N N N N N N N N N N Ti Ti Ti Ti Ti Ti Ti Ti Ti Ti Ti Ti Ti Ir Ir Ir Ir Ir Ir Ir Ir Ir Ir Ir Ir Ir Ir Ir Ir Ir Ir Ir Ir Ir Ir Ir Ir Ir Ir Ir Ir Ir Ir Ir Ir Ir Ir Ir Ir Ir Ir Ir Ir Ir Ir Ir Ir Ir Ir Ir Ir Ir Ir Ir Ir Ir Ir Ir Ir Ir Ir Ir Ir Ir Ir Ir Ir Ir Ir Ir Ir Ir Ir Ir Ir Ir Ir Ir Ir Ir Ir Hf", "lowest_form_A": [[10.06, 3.41, 18.51], [12.15, 1.18, 18.54], [2.07, 4.09, 18.52], [14.24, -1.0, 18.51], [4.22, 1.89, 18.58], [4.96, 4.81, 18.58], [-0.0, 6.28, 18.48], [6.3, -0.26, 18.52], [7.12, 2.71, 18.58], [7.94, 5.58, 18.52], [8.32, -2.42, 18.51], [9.21, 0.51, 18.54], [11.26, -1.7, 18.54], [8.82, 2.23, 19.69], [10.87, -0.0, 19.68], [11.68, 2.86, 19.7], [12.95, -2.13, 19.7], [2.96, 0.66, 19.69], [3.66, 3.53, 19.69], [9.62, 5.13, 19.69], [5.07, -1.48, 19.69], [5.98, 1.4, 19.69], [6.66, 4.48, 19.69], [1.62, 5.77, 19.69], [8.0, -0.73, 19.7], [4.53, 6.53, 19.69], [-0.0, 6.28, 21.84], [4.01, -0.76, 21.88], [2.68, 1.65, 21.89], [1.41, 3.98, 21.88], [2.77, 6.32, 21.88], [6.72, -0.77, 21.88], [5.36, 1.6, 22.01], [4.14, 3.97, 22.01], [5.53, 6.27, 21.89], [9.54, -0.8, 21.83], [8.1, 1.49, 21.89], [6.81, 3.85, 22.01], [8.18, 6.21, 21.88], [12.23, -0.75, 21.83], [10.84, 1.55, 21.83], [9.53, 3.86, 21.88], [7.48, 7.2, 12.49], [9.61, 4.92, 12.42], [4.9, -1.38, 12.45], [0.88, 2.87, 12.51], [1.8, 5.85, 12.44], [7.92, -0.67, 12.5], [2.87, 0.74, 12.5], [3.82, 3.64, 12.52], [4.64, 6.55, 12.49], [10.86, -0.01, 12.52], [5.82, 1.48, 12.52], [6.69, 4.29, 12.49], [8.79, 2.12, 12.48], [-1.68, 6.72, 13.57], [0.45, 4.6, 13.57], [1.22, 7.5, 13.58], [2.54, 2.41, 13.69], [3.36, 5.32, 13.67], [9.6, -1.19, 13.65], [4.58, 0.25, 13.67], [5.44, 3.14, 13.72], [6.26, 6.0, 13.68], [12.53, -0.52, 13.65], [7.51, 0.99, 13.69], [8.36, 3.84, 13.66], [10.47, 1.69, 13.65], [7.95, 5.54, 14.83], [10.04, 3.38, 14.84], [-0.0, 6.27, 14.76], [12.14, 1.2, 14.87], [2.09, 4.11, 14.84], [2.92, 7.01, 14.84], [3.33, -0.98, 14.84], [4.18, 1.92, 14.87], [5.01, 4.83, 14.87], [11.28, -1.7, 14.87], [6.26, -0.24, 14.84], [7.11, 2.67, 14.86], [9.2, 0.5, 14.87], [9.62, 5.07, 16.06], [11.72, 2.9, 16.08], [1.66, 5.8, 16.06], [2.93, 0.71, 16.1], [3.76, 3.62, 16.11], [4.58, 6.52, 16.1], [5.01, -1.46, 16.06], [5.86, 1.45, 16.11], [6.69, 4.35, 16.11], [12.96, -2.19, 16.08], [7.94, -0.72, 16.08], [8.79, 2.18, 16.1], [10.87, -0.0, 16.1], [8.36, 3.87, 17.34], [10.47, 1.7, 17.32], [0.42, 4.59, 17.32], [12.55, -0.5, 17.32], [2.51, 2.4, 17.33], [3.33, 5.31, 17.34], [9.2, 6.75, 17.32], [4.61, 0.23, 17.34], [5.44, 3.14, 17.38], [6.26, 6.04, 17.33], [6.68, -1.93, 17.32], [7.54, 0.97, 17.33], [9.6, -1.2, 17.32], [-4.07, 8.65, 1.39], [-0.02, 1.56, 1.39], [-1.4, 3.92, 1.4], [-2.72, 6.32, 1.4], [-1.34, 8.67, 1.4], [2.7, 1.57, 1.37], [1.32, 3.9, 1.4], [0.0, 6.28, 1.45], [1.4, 8.61, 1.4], [5.46, 1.57, 1.36], [4.06, 3.9, 1.36], [2.74, 6.24, 1.41], [4.09, 8.62, 1.39], [8.16, 1.55, 1.37], [6.78, 3.94, 1.36], [5.44, 6.29, 1.37], [-2.71, 7.85, 3.58], [1.36, 0.8, 3.59], [-0.04, 3.14, 3.58], [-1.37, 5.5, 3.62], [0.0, 7.85, 3.62], [4.08, 0.8, 3.6], [2.72, 3.14, 3.6], [1.36, 5.48, 3.62], [2.73, 7.83, 3.61], [6.79, 0.78, 3.6], [5.45, 3.15, 3.56], [4.08, 5.48, 3.6], [5.44, 7.85, 3.59], [9.51, 0.78, 3.59], [8.14, 3.14, 3.6], [6.8, 5.5, 3.6], [-1.35, 7.06, 5.83], [2.72, -0.0, 5.81], [1.35, 2.35, 5.8], [-0.01, 4.72, 5.83], [1.35, 7.05, 5.85], [5.45, -0.01, 5.83], [4.08, 2.35, 5.83], [2.7, 4.69, 5.83], [4.08, 7.06, 5.82], [8.17, 0.0, 5.82], [6.79, 2.36, 5.82], [5.43, 4.7, 5.82], [6.8, 7.08, 5.81], [10.88, 0.0, 5.81], [9.52, 2.36, 5.8], [8.15, 4.73, 5.82], [1.33, 3.93, 8.0], [4.15, -0.81, 8.0], [2.73, 6.24, 8.0], [6.84, -0.77, 8.01], [5.49, 1.58, 8.04], [4.09, 3.92, 8.03], [5.42, 6.26, 8.04], [9.53, -0.8, 8.04], [8.15, 1.59, 8.04], [6.78, 3.94, 8.04], [8.12, 6.3, 8.0], [12.22, -0.79, 8.03], [10.82, 1.57, 8.03], [9.48, 3.94, 7.99], [1.25, 5.52, 10.07], [0.06, 7.76, 10.09], [4.2, 0.76, 10.38], [2.67, 3.14, 10.38], [4.04, 5.46, 10.32], [2.74, 7.78, 10.27], [6.87, 0.79, 10.34], [5.43, 3.14, 10.34], [6.79, 5.56, 10.32], [5.46, 7.87, 10.35], [9.52, 0.76, 10.34], [8.14, 3.21, 10.3], [-1.28, 5.6, 10.05], [-2.65, 7.92, 10.26], [1.31, 0.8, 10.4], [-0.06, 3.18, 10.26], [2.73, 1.55, 8.13]], "top_of_the_easiest_route_A": [[10.06, 3.41, 18.51], [12.15, 1.18, 18.54], [2.07, 4.09, 18.52], [14.24, -1.0, 18.51], [4.22, 1.89, 18.58], [4.96, 4.81, 18.58], [-0.0, 6.28, 18.48], [6.3, -0.26, 18.52], [7.12, 2.71, 18.58], [7.94, 5.58, 18.52], [8.32, -2.42, 18.51], [9.21, 0.51, 18.54], [11.26, -1.7, 18.54], [8.82, 2.23, 19.69], [10.87, -0.0, 19.68], [11.68, 2.86, 19.7], [12.95, -2.13, 19.7], [2.96, 0.66, 19.69], [3.66, 3.53, 19.69], [9.62, 5.13, 19.69], [5.07, -1.48, 19.69], [5.98, 1.4, 19.69], [6.66, 4.48, 19.69], [1.62, 5.77, 19.69], [8.0, -0.73, 19.7], [4.53, 6.53, 19.69], [-0.0, 6.28, 21.84], [4.01, -0.76, 21.88], [2.68, 1.65, 21.89], [1.41, 3.98, 21.88], [2.77, 6.32, 21.88], [6.72, -0.77, 21.88], [5.36, 1.6, 22.01], [4.14, 3.97, 22.01], [5.53, 6.27, 21.89], [9.54, -0.8, 21.83], [8.1, 1.49, 21.89], [6.81, 3.85, 22.01], [8.18, 6.21, 21.88], [12.23, -0.75, 21.83], [10.84, 1.55, 21.83], [9.53, 3.86, 21.88], [7.48, 7.2, 12.5], [9.6, 4.92, 12.49], [4.88, -1.43, 12.49], [0.89, 2.86, 12.5], [1.74, 5.86, 12.44], [7.91, -0.68, 12.43], [2.88, 0.73, 12.49], [3.82, 3.64, 12.54], [4.61, 6.59, 12.56], [10.87, -0.0, 12.52], [5.82, 1.47, 12.5], [6.67, 4.29, 12.49], [8.78, 2.11, 12.48], [-1.7, 6.7, 13.61], [0.45, 4.59, 13.58], [1.21, 7.5, 13.6], [2.54, 2.41, 13.69], [3.34, 5.33, 13.68], [9.58, -1.17, 13.66], [4.58, 0.24, 13.66], [5.44, 3.13, 13.72], [6.24, 6.01, 13.68], [12.53, -0.51, 13.66], [7.51, 0.98, 13.68], [8.34, 3.82, 13.67], [10.47, 1.69, 13.65], [7.93, 5.54, 14.85], [10.04, 3.37, 14.85], [-0.01, 6.26, 14.8], [12.14, 1.2, 14.87], [2.09, 4.11, 14.84], [2.9, 7.02, 14.85], [3.33, -0.98, 14.86], [4.18, 1.91, 14.87], [5.0, 4.83, 14.89], [11.28, -1.69, 14.9], [6.26, -0.25, 14.83], [7.1, 2.66, 14.86], [9.19, 0.5, 14.86], [9.62, 5.07, 16.07], [11.72, 2.89, 16.09], [1.66, 5.8, 16.07], [2.93, 0.7, 16.1], [3.76, 3.61, 16.12], [4.58, 6.52, 16.1], [5.01, -1.46, 16.07], [5.86, 1.44, 16.11], [6.68, 4.34, 16.11], [12.96, -2.19, 16.09], [7.93, -0.72, 16.09], [8.78, 2.18, 16.1], [10.87, 0.0, 16.1], [8.36, 3.87, 17.34], [10.47, 1.69, 17.32], [0.42, 4.59, 17.32], [12.54, -0.5, 17.32], [2.51, 2.4, 17.33], [3.33, 5.31, 17.34], [9.2, 6.75, 17.32], [4.61, 0.23, 17.34], [5.44, 3.14, 17.38], [6.25, 6.04, 17.34], [6.68, -1.93, 17.32], [7.54, 0.97, 17.33], [9.6, -1.2, 17.32], [-4.08, 8.65, 1.39], [-0.02, 1.56, 1.38], [-1.4, 3.93, 1.4], [-2.73, 6.33, 1.4], [-1.32, 8.68, 1.41], [2.71, 1.57, 1.36], [1.32, 3.9, 1.39], [0.0, 6.28, 1.44], [1.41, 8.62, 1.4], [5.47, 1.57, 1.36], [4.07, 3.9, 1.36], [2.74, 6.24, 1.4], [4.1, 8.62, 1.38], [8.17, 1.56, 1.37], [6.78, 3.95, 1.36], [5.44, 6.29, 1.37], [-2.71, 7.87, 3.58], [1.37, 0.8, 3.58], [-0.03, 3.14, 3.57], [-1.37, 5.51, 3.6], [0.02, 7.87, 3.6], [4.09, 0.81, 3.59], [2.73, 3.13, 3.58], [1.36, 5.49, 3.59], [2.76, 7.83, 3.61], [6.82, 0.79, 3.6], [5.46, 3.16, 3.56], [4.09, 5.48, 3.6], [5.45, 7.84, 3.61], [9.52, 0.78, 3.6], [8.14, 3.14, 3.6], [6.8, 5.51, 3.61], [-1.35, 7.1, 5.78], [2.75, 0.03, 5.82], [1.38, 2.34, 5.79], [-0.02, 4.72, 5.77], [1.38, 7.07, 5.79], [5.48, 0.02, 5.82], [4.13, 2.35, 5.8], [2.68, 4.66, 5.74], [4.06, 7.0, 5.9], [8.2, -0.01, 5.82], [6.8, 2.39, 5.83], [5.39, 4.71, 5.88], [6.81, 7.09, 5.83], [10.9, -0.0, 5.82], [9.52, 2.36, 5.8], [8.13, 4.74, 5.82], [0.06, 6.32, 7.94], [4.17, -0.73, 8.01], [1.17, 3.89, 7.94], [3.39, 5.12, 8.09], [6.91, -0.8, 8.0], [5.57, 1.56, 8.0], [5.57, 6.34, 8.08], [9.58, -0.79, 8.05], [8.2, 1.59, 8.05], [6.77, 3.93, 8.04], [8.21, 6.35, 8.01], [12.3, -0.72, 8.04], [10.87, 1.56, 8.03], [9.44, 3.96, 8.01], [1.52, 5.52, 9.98], [0.18, 7.83, 10.17], [4.26, 0.77, 10.36], [2.71, 3.23, 10.36], [4.23, 5.42, 10.51], [2.86, 7.74, 10.22], [6.94, 0.78, 10.32], [5.48, 3.12, 10.37], [6.91, 5.56, 10.3], [5.54, 7.88, 10.38], [9.59, 0.78, 10.35], [8.19, 3.22, 10.3], [-1.24, 5.59, 10.18], [-2.59, 7.95, 10.31], [1.39, 0.83, 10.39], [-0.02, 3.17, 10.27], [2.87, 1.75, 8.12]]}, "notes_on_the_results": {"doubts": ["For Hf in place of Ir, with one Ir vacancy, at the interface: the host can rebuild around it into a structure that is 0.63 eV lower in r²SCAN, at the relaxations' settings. That was set aside, so its forms here are only metastable, and a route through rebuilt ones might have a lower top."]}, "run_times": ["search for forms and paths on the learned potential PET-MAD, 18 runs (107 to 187 atoms): 2 to 3,578 s each on 8 vCPUs (AMD EPYC, Intel Xeon).", "search for forms and paths on the learned potential PET-MAD, 2 runs (186 to 188 atoms): 7,152 to 9,395 s each on 16 vCPUs (AMD EPYC, Intel Xeon).", "force constants on the learned potential PET-MAD, from which DFT's optimiser starts, 20 runs (186 to 187 atoms): 57 to 495 s each on 8 vCPUs (AMD EPYC, Intel Xeon).", "r²SCAN relaxations of forms, paths and saddles in the DFT code, 21 runs (186 to 187 atoms): 20 to 270 s each on one H100.", "r²SCAN single point, with a search for lower electronic states, in the DFT code, 19 runs (107 to 187 atoms): 42 to 98 s each on one H100.", "PBEsol stresses of the perfect crystal, for its lattice, in the DFT code (1 atoms): 5 s on 16 vCPUs (AMD EPYC).", "PBEsol single point, with a search for lower electronic states, in the DFT code, 7 runs (107 to 187 atoms): 22 to 64 s each on one H100.", "RPBE stresses of the perfect crystal, for its lattice, in the DFT code (1 atoms): 5 s on 16 vCPUs (AMD EPYC).", "RPBE single point, with a search for lower electronic states, in the DFT code, 7 runs (107 to 187 atoms): 23 to 48 s each on one H100.", "r²SCAN single point, with a search for lower electronic states, in the DFT code, 2 runs (108 to 187 atoms): 49 to 126 s each on one H200.", "PBEsol single point, with a search for lower electronic states, in the DFT code, 2 runs (108 to 187 atoms): 20 to 70 s each on one H200.", "RPBE single point, with a search for lower electronic states, in the DFT code, 2 runs (108 to 187 atoms): 27 to 78 s each on one H200.", "r²SCAN relaxations of forms, paths and saddles in the DFT code, 7 runs (107 to 108 atoms): 373 to 925 s each on 8 vCPUs (AMD EPYC 9755)."]}